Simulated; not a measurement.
{"formula": "K2SnSi6O15", "space_group": "P-1", "property": "Bader charges", "method": {"name": "r²SCAN, with Bader's analysis of the density", "program": "our DFT code", "known_error": "In our tests on over 100 crystals, our DFT code's and VASP's mean charges of an element differed by 0.01 e in the median, and by about 0.3 e at most, in perchlorates, where our DFT code's match a calculation with all the electrons."}, "notes": ["Sites are numbered by element in the order of the structure's list, and are given only where an element's atoms differ by 0.05 e or more.", "A Bader charge is not an oxidation state: in a salt it's usually smaller, and in an alloy it also counts how the atoms share the space.", "Our own script averages the atoms' charges, and gives any maximum of the density on a bond between two like atoms of a non-metal or metalloid to those atoms.", "The values leave out spin–orbit coupling.", "The remaining notes are on the crystal's structure and ground state.", "The gap in r²SCAN is typically 20 to 30% too narrow, by our tests."], "values": {"mean_charges_e": {"K": 0.9, "Sn": 2.71, "Si": 3.34, "O": -1.64}, "charges_of_unlike_sites_e": {"O1": -1.7, "O2": -1.56, "O3": -1.69, "O4": -1.55, "O5": -1.69, "O6": -1.56, "O7": -1.7, "O8": -1.69}, "mean_basin_volumes_Å3": {"K": 20.5, "Sn": 9.6, "Si": 2.7, "O": 17.1}}, "structure": {"cell": {"a": 6.962, "b": 7.325, "c": 7.59, "alpha": 99.57, "beta": 105.78, "gamma": 112.98}, "sites": [["K", "2i", 0.2935, 0.7174, 0.8108], ["Sn", "1a", 0, 0, 0], ["Si", "2i", 0.1517, 0.8361, 0.3708], ["Si", "2i", 0.3053, 0.1946, 0.7463], ["Si", "2i", 0.3147, 0.4995, 0.3166], ["O", "1h", 0.5, 0.5, 0.5], ["O", "2i", 0.1078, 0.2775, 0.1981], ["O", "2i", 0.1156, 0.2675, 0.6591], ["O", "2i", 0.1894, 0.9151, 0.1946], ["O", "2i", 0.2191, 0.6513, 0.4005], ["O", "2i", 0.2773, 0.1113, 0.9238], ["O", "2i", 0.2928, 0.0166, 0.5779], ["O", "2i", 0.449, 0.6038, 0.1835]], "relaxed_in": "r²SCAN", "starting_structure": "a guess, made by putting other elements into another crystal's structure, and relaxing or resizing it with learned potentials"}, "ground_state": {"method": "r²SCAN", "program": "our DFT code", "energy_above_hull_meV_per_atom": 0, "magnetic_order": "none"}, "run_times": {"this_property": ["Our DFT code, r²SCAN single point with Bader charges (24 atoms, 150 k-points): 13 s on 16 vCPUs (AMD EPYC)."]}}